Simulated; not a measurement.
{"material": "I-43d Cu₁₅Si₄(110) on P2₁3 RuSi(110)", "family": "metals on semiconductors and insulators", "design": {"substrate": "RuSi", "film": "Cu15Si4", "fit": 1}, "method": "One abrupt interface between two stoichiometric slabs in vacuum, at 0 K, with the film strained to the substrate. Indices are on the axes of each space group's standard setting. Each crystal was relaxed beforehand in r²SCAN+rVV10 in VASP. The learned potential PET-MAD ranked its faces and endings, and with D3 chose the arrangement, and but for magnetic metals and some other magnets set the film's thinning and inner displacements and each slab's far face, which DFT holds as they are. r²SCAN+rVV10 in our DFT code (PAW, 480 eV, dipole correction) relaxed up to 6 Å on each side of the interface, and the same atoms of each slab alone, for up to three pairs of endings. The values are those of the pair with the highest work of separation less the cost of its two cuts, which is the potential's less what the bare slabs gain in DFT. Band edges are those of the unstrained bulk crystals in HSE06, plus any spin–orbit shift from r²SCAN in VASP, lined up by the atoms' potentials in each slab's middle, and followed to the interface along any field there.", "check_against_measurements": {"summary": "The barriers were compared with published measurements on 249 pairs, whatever face was measured and with a pair's two barriers related by its measured gap, and were 0.45 eV off for electrons and 0.53 for holes (root mean square), with the largest misses on wide gaps. Their differences between two substrates under one metal beat predicting none, though for electrons only narrowly without the gaps of over 5 eV, but those between two metals on one substrate didn't: they were 0.44 eV off against 0.38, though 70% of those measured at 0.2 eV or more had the right sign. The works were compared with those of 62 pairs, mostly from liquid drops on ceramics or glass and then raised by 28% (the median by which the solid metals' calculated surface energies exceed their liquids' measured surface tensions), and were 0.76 J/m² too high on average, most of all on nitrides, SiC and diamond, and their differences were worse than predicting none (1.04 against 0.54 J/m²). The dipole is unchecked. Where two metals' barriers were calculated to differ by 0.65 eV or more, the measured difference was typically a third of that, so a ranking of metals is the calculation's, and may not hold in real contacts. The 25 electron barriers that were calculated at 0.6 eV or less, with 1.5 eV or more for holes, were 0.5 eV too low on average. About a fifth of the library was added after this comparison: most of its magnets, ordered alloys and semimetals, every crystal of over 24 atoms, and those with Pr, Nd or a noble gas. Eleven electron barriers with those metals, seven of them Cr's, were then 0.77 eV off, or 0.43 without Cr on BN, which was 2.2 eV too low. Three more were stopped unfinished.", "properties": {"electron barrier": {"bar": "missed, with an error in a change of substrate of 0.63 eV, against a bar of 0.40 and 1.31 for predicting no change", "least_change_taken_as_resolved": "0.65 eV"}, "hole barrier": {"bar": "missed, with an error in a change of substrate of 0.80 eV, against a bar of 0.40 and 1.71 for predicting no change", "least_change_taken_as_resolved": "0.8 eV"}}, "failed": {"a barrier's change between two metals on one substrate": "an error of 0.44 eV, against a bar of 0.40 and 0.38 for predicting no change", "work of separation": "an error in a change of 1.04 J/m², against a bar of 0.45 and 0.54 for predicting no change"}}, "known_limit": "Against measurements of liquid metals on crystals with a gap, this method's works of separation did worse than predicting no change. They are those of ideal, clean faces, and can be many times the measured ones, above all on diamond, SiC and nitrides.", "warnings": ["Only those faces of Cu₁₅Si₄ that have small cells were tried, so it may have one of lower energy.", "Nothing tests how far the two crystals would react in time, or whether this interface could be grown. Other faces, endings or oxygen contents can give very different values."], "caution": "Some of these results are doubtful; see the notes after them.", "substrate": {"formula": "RuSi", "space_group": "P2_13", "lattice_lengths_A": [4.701, 4.701, 4.701], "face": "(110)", "cells_in_the_ending": 1, "outer_planes_before_relaxing": "Si, RuSi at 0.6 Å, Ru₂ at 1.4 Å, RuSi at 2.2 Å", "on_the_relaxed_bare_face": "each element's outermost atom lies at a depth of 0.0 Å for Si and 0.5 Å for Ru", "hse06_gap_eV": 0.7, "r2scan_rvv10_gap_without_spin_orbit_coupling_eV": 0.3, "spin_orbit_coupling_included": true, "bare_ionisation_energy_eV": 5.48, "bare_electron_affinity_eV": 4.79}, "film": {"formula": "Cu15Si4", "space_group": "I-43d", "lattice_lengths_A": [9.591, 9.591, 9.591], "face": "(110)", "cells_in_the_ending": 1, "outer_planes_before_relaxing": "Cu₂, Cu₂ at 0.4 Å, Cu at 0.7 Å, Cu₃ at 1.1 Å", "on_the_relaxed_bare_face": "each element's outermost atom lies at a depth of 0.0 Å for Cu and 1.3 Å for Si", "note": "The lattice lengths are the unstrained crystal's, and the bare levels the strained film's.", "bare_work_function_eV": 4.48}, "fit": "1 cell of Cu₁₅Si₄(110) on 2 of RuSi(110), with [1-1-1] along [1-11], in 62.5 Å² and 188 atoms; the film is strained by −2.0% and −2.0% in the plane and +2.2% along its normal", "values": {"electron_barrier_eV": 0.45, "hole_barrier_eV": 0.25, "work_of_separation_J_per_m2": 3.54, "shortest_distance_across_A": 2.21, "interface_dipole_eV": -0.75}, "standard_errors": {"electron_barrier_eV": 0.2, "hole_barrier_eV": 0.2, "interface_dipole_eV": 0.2}, "definitions": {"electron_barrier_eV": "The substrate's conduction edge less the Fermi level.", "hole_barrier_eV": "The Fermi level less the substrate's valence edge.", "work_of_separation_J_per_m2": "The energy to part the interface into two relaxed slabs, with the film still strained.", "shortest_distance_across_A": "The shortest distance between an atom of the substrate and one of the film.", "interface_dipole_eV": "How far joining raises the film's levels against the substrate's, from where a common vacuum level puts them.", "standard_errors": "Rough allowances for tied endings, a field in a slab, charge in r²SCAN's bands or a semimetal's gap on the k-mesh. They aren't statistical, and leave out the method's own error."}, "search": ["the learned potential PET-MAD, with D3's dispersion, relaxed 96 placings of 3 pairs of endings, and has a work of separation of 3.84 J/m² for this one", "RuSi ends, before relaxing and in one cell of its face, in Si, RuSi at 0.6 Å, Ru₂ at 1.4 Å, RuSi at 2.2 Å", "Cu₁₅Si₄ ends, before relaxing and in one cell of its face, in Cu₂, Cu₂ at 0.4 Å, Cu at 0.7 Å, Cu₃ at 1.1 Å"], "other_endings": ["in the same DFT with Cu₁₅Si₄ ending in Cu, Cu₃ at 0.5 Å, Cu₂Si at 0.9 Å, Si₂ at 1.4 Å (the cut goes through a plane of Cu₂, and leaves it partly filled, with Cu), which ranks 0.33 J/m² behind: electron barrier 0.43 eV, hole barrier 0.27 eV, dipole −0.69 eV and work of separation 3.25 J/m², with a bare work function of 4.52 eV for Cu₁₅Si₄ and Cu–Si nearest across (its joined cell's furthest atom, of Cu, moved 1.21 Å; less sure, for charge in r²SCAN's own bands, states deep in a bare slab's gap and a rearranged joined cell)", "in the same DFT with Cu₁₅Si₄ ending in Cu₃, Cu₂Si at 0.5 Å, Si₂ at 1.0 Å, Cu₂Si at 1.5 Å, which ranks 0.50 J/m² behind: electron barrier 0.45 eV, hole barrier 0.25 eV, dipole −0.61 eV and work of separation 3.04 J/m², with a bare work function of 4.62 eV for Cu₁₅Si₄ and Cu–Si nearest across (its joined cell's furthest atom, of Cu, moved 0.99 Å; less sure, for charge in r²SCAN's own bands and states deep in a bare slab's gap)"], "bonding": "shortest distance across 2.21 Å (Cu–Si, the film's atom first); contacts within 1.17 times their covalent radii and 0.7 Å of both atoms' shortest: Cu–Si 22.4 per nm² at 2.21–2.72 Å, Cu–Ru 25.6 per nm² at 2.57–2.93 Å", "structure": {"cell_A": [[4.701, 6.648, 0.0], [-4.701, 6.648, 0.0], [0.0, 0.0, 50.4]], "symbols": "Si Ru Si Ru Ru Ru Si Si Si Ru Si Ru Ru Ru Si Si Si Ru Si Ru Ru Ru Si Si Si Ru Si Ru Ru Ru Si Si Si Ru Si Ru Ru Ru Si Si Si Ru Si Ru Ru Ru Si Si Si Ru Si Ru Ru Ru Si Si Si Ru Si Ru Ru Ru Si Si Si Ru Si Ru Ru Ru Si Si Si Ru Si Ru Ru Ru Si Si Si Ru Si Ru Ru Ru Si Si Si Ru Si Ru Ru Ru Si Si Si Ru Si Ru Ru Ru Si Si Si Ru Si Ru Ru Ru Si Si Cu Cu Cu Si Cu Cu Si Si Cu Cu Si Cu Cu Cu Cu Cu Cu Cu Cu Cu Cu Cu Si Cu Cu Si Si Cu Cu Si Cu Cu Cu Cu Cu Cu Cu Cu Cu Cu Cu Si Cu Cu Si Si Cu Cu Si Cu Cu Cu Cu Cu Cu Cu Cu Cu Cu Cu Si Cu Cu Si Si Cu Cu Si Cu Cu Cu Cu Cu Cu Cu Cu", "substrate_atoms": 112, "positions_from_the_learned_potential_A": [[-1.86, 9.88, 7.04], [0.52, 2.63, 7.57], [-2.81, 7.29, 7.72], [4.22, 6.75, 8.31], [1.9, 5.0, 8.44], [-1.78, 9.07, 9.26], [-0.39, 11.1, 8.98], [0.44, 1.73, 9.78], [2.79, 6.61, 10.23], [0.54, 5.86, 10.83], [1.96, 3.95, 10.82], [-0.56, 9.98, 11.64], [-2.9, 8.31, 11.71], [2.92, 5.78, 12.49], [-0.41, 7.73, 12.49], [0.41, 4.99, 13.07], [-1.94, 9.97, 13.56], [0.56, 2.53, 14.15], [-2.76, 7.23, 14.15], [-0.56, 6.65, 14.95], [1.79, 4.99, 15.01], [-1.79, 9.11, 15.81], [-0.41, 11.05, 15.81], [0.41, 1.66, 16.39], [-1.94, 6.65, 16.89], [0.56, 5.85, 17.47], [1.94, 3.91, 17.47], [-0.56, 9.97, 18.27], [-2.92, 8.31, 18.34], [2.92, 5.78, 19.13], [-0.41, 7.73, 19.13], [0.41, 4.99, 19.72], [-1.94, 9.97, 20.21], [0.56, 2.53, 20.8], [-2.76, 7.23, 20.8], [-0.56, 6.65, 21.6], [1.79, 4.99, 21.66], [-1.79, 9.11, 22.46], [-0.41, 11.05, 22.46], [0.41, 1.66, 23.04], [-1.94, 6.65, 23.54], [0.56, 5.85, 24.12], [1.94, 3.91, 24.12], [-0.56, 9.97, 24.91], [-2.91, 8.3, 24.98], [2.88, 5.76, 25.76], [-0.4, 7.7, 25.76], [0.44, 5.0, 26.38], [-1.9, 9.91, 26.88], [0.59, 2.54, 27.4], [-2.74, 7.2, 27.47], [-0.5, 6.63, 28.14], [1.82, 4.88, 28.33], [-1.8, 8.98, 29.25], [-0.49, 11.05, 28.82], [0.6, 1.49, 29.49], [-1.86, 3.23, 7.04], [0.52, 9.28, 7.57], [1.89, 7.29, 7.72], [-0.48, 6.75, 8.31], [-2.8, 5.0, 8.44], [2.92, 9.07, 9.26], [-0.39, 4.45, 8.98], [0.44, 8.38, 9.78], [-1.91, 6.61, 10.23], [0.54, 12.5, 10.83], [-2.75, 3.95, 10.82], [-0.56, 3.34, 11.64], [1.8, 8.31, 11.71], [-1.79, 5.78, 12.49], [-0.41, 1.08, 12.49], [0.41, 11.63, 13.07], [-1.94, 3.32, 13.56], [0.56, 9.17, 14.15], [1.94, 7.23, 14.15], [4.14, 6.65, 14.95], [-2.92, 4.99, 15.01], [2.92, 9.11, 15.81], [-0.41, 4.4, 15.81], [0.41, 8.31, 16.39], [2.76, 6.65, 16.89], [-4.14, 5.85, 17.47], [1.94, 10.56, 17.47], [-0.56, 3.32, 18.27], [1.79, 8.31, 18.34], [-1.79, 5.78, 19.13], [-0.41, 1.08, 19.13], [0.41, 11.63, 19.72], [-1.94, 3.32, 20.21], [0.56, 9.17, 20.8], [1.94, 7.23, 20.8], [4.14, 6.65, 21.6], [-2.92, 4.99, 21.66], [2.92, 9.11, 22.46], [-0.41, 4.4, 22.46], [0.41, 8.31, 23.04], [2.76, 6.65, 23.54], [-4.14, 5.85, 24.12], [-2.76, 3.91, 24.12], [-0.56, 3.32, 24.92], [1.79, 8.3, 24.98], [-1.79, 5.77, 25.75], [-0.41, 1.04, 25.78], [0.43, 11.69, 26.36], [-1.9, 3.29, 26.87], [0.56, 9.22, 27.39], [1.94, 7.19, 27.54], [4.18, 6.65, 28.1], [-2.9, 4.94, 28.3], [2.92, 9.1, 29.15], [-0.53, 4.47, 29.01], [0.46, 8.27, 29.51], [-0.71, 9.09, 43.36], [-2.46, 5.26, 43.35], [-1.15, 11.53, 43.25], [2.59, 9.57, 43.16], [3.05, 7.27, 43.07], [-2.71, 7.67, 42.94], [-0.55, 6.74, 42.67], [1.85, 3.42, 42.66], [-0.41, 4.38, 42.35], [0.75, 10.58, 41.96], [-4.36, 6.26, 42.08], [1.13, 8.19, 41.87], [-0.03, 2.05, 41.98], [1.5, 5.73, 41.82], [-1.44, 8.68, 41.1], [-2.07, 5.83, 41.01], [-1.31, 11.19, 40.78], [-2.03, 3.1, 40.69], [3.32, 7.09, 40.57], [1.34, 3.39, 40.29], [-0.04, 6.99, 40.09], [-3.53, 7.56, 40.07], [0.32, 9.51, 39.75], [0.7, 11.87, 39.65], [-0.5, 4.7, 39.48], [1.82, 5.6, 39.25], [-0.51, 2.27, 39.12], [1.87, 8.0, 38.8], [-1.63, 8.49, 38.65], [-2.06, 6.19, 38.55], [-1.17, 10.85, 38.29], [-2.46, 3.69, 38.33], [3.77, 6.67, 38.15], [0.95, 3.7, 37.83], [0.25, 6.5, 37.66], [-3.62, 7.84, 37.47], [0.25, 9.17, 37.27], [-3.75, 5.34, 37.1], [-0.92, 2.36, 36.78], [2.25, 5.33, 36.59], [-1.16, 4.83, 36.58], [-2.05, 9.5, 36.35], [-1.63, 7.17, 36.23], [1.87, 7.67, 36.1], [4.2, 6.76, 35.78], [1.84, 10.06, 35.68], [-0.47, 10.99, 35.35], [0.79, 3.92, 35.21], [0.22, 6.19, 35.12], [-3.5, 8.2, 34.97], [-0.16, 8.68, 34.93], [-3.2, 5.66, 34.73], [3.23, 8.56, 34.26], [2.6, 5.89, 34.27], [-1.22, 4.51, 33.95], [-2.06, 9.79, 33.66], [-1.51, 7.14, 33.54], [1.42, 9.93, 33.29], [0.09, 0.33, 33.22], [0.93, 7.41, 33.26], [0.35, 2.83, 33.08], [0.9, 5.02, 32.73], [-0.41, 11.33, 32.78], [-2.84, 5.58, 32.34], [-0.63, 8.98, 31.86], [-2.84, 8.12, 31.71], [-0.7, 1.67, 31.4], [2.73, 6.42, 31.98], [-1.33, 4.06, 31.43], [2.98, 4.43, 30.81], [-1.87, 6.37, 30.33], [1.03, 10.56, 30.67], [0.16, 12.78, 30.65], [1.68, 8.41, 31.35], [0.85, 3.51, 30.66], [0.78, 6.08, 30.5]], "relaxed_positions_A": [[-1.86, 9.88, 7.04], [0.52, 2.63, 7.57], [-2.81, 7.29, 7.72], [4.22, 6.75, 8.31], [1.9, 5.0, 8.44], [-1.78, 9.07, 9.26], [-0.39, 11.1, 8.98], [0.44, 1.73, 9.78], [2.79, 6.61, 10.23], [0.54, 5.86, 10.83], [1.96, 3.95, 10.82], [-0.56, 9.98, 11.64], [-2.9, 8.31, 11.71], [2.92, 5.78, 12.49], [-0.41, 7.73, 12.49], [0.41, 4.99, 13.07], [-1.94, 9.97, 13.56], [0.56, 2.53, 14.15], [-2.76, 7.23, 14.15], [-0.56, 6.65, 14.95], [1.79, 4.99, 15.01], [-1.79, 9.11, 15.81], [-0.41, 11.05, 15.81], [0.41, 1.66, 16.39], [-1.94, 6.65, 16.89], [0.56, 5.85, 17.47], [1.94, 3.91, 17.47], [-0.56, 9.97, 18.27], [-2.92, 8.31, 18.34], [2.92, 5.78, 19.13], [-0.41, 7.73, 19.13], [0.41, 4.99, 19.72], [-1.94, 9.97, 20.21], [0.56, 2.53, 20.8], [-2.76, 7.23, 20.8], [-0.56, 6.65, 21.6], [1.79, 4.99, 21.66], [-1.79, 9.11, 22.46], [-0.41, 11.05, 22.46], [0.41, 1.66, 23.04], [-1.94, 6.65, 23.54], [0.56, 5.85, 24.12], [1.94, 3.91, 24.12], [-0.56, 9.97, 24.91], [-2.91, 8.3, 24.97], [2.88, 5.77, 25.76], [-0.4, 7.7, 25.77], [0.43, 5.0, 26.38], [-1.94, 9.91, 26.84], [0.54, 2.53, 27.38], [-2.77, 7.18, 27.49], [-0.51, 6.63, 28.18], [1.81, 4.88, 28.31], [-1.85, 9.01, 29.11], [-0.48, 11.05, 28.9], [0.57, 1.49, 29.52], [-1.86, 3.23, 7.04], [0.52, 9.28, 7.57], [1.89, 7.29, 7.72], [-0.48, 6.75, 8.31], [-2.8, 5.0, 8.44], [2.92, 9.07, 9.26], [-0.39, 4.45, 8.98], [0.44, 8.38, 9.78], [-1.91, 6.61, 10.23], [0.54, 12.5, 10.83], [-2.75, 3.95, 10.82], [-0.56, 3.34, 11.64], [1.8, 8.31, 11.71], [-1.79, 5.78, 12.49], [-0.41, 1.08, 12.49], [0.41, 11.63, 13.07], [-1.94, 3.32, 13.56], [0.56, 9.17, 14.15], [1.94, 7.23, 14.15], [4.14, 6.65, 14.95], [-2.92, 4.99, 15.01], [2.92, 9.11, 15.81], [-0.41, 4.4, 15.81], [0.41, 8.31, 16.39], [2.76, 6.65, 16.89], [-4.14, 5.85, 17.47], [1.94, 10.56, 17.47], [-0.56, 3.32, 18.27], [1.79, 8.31, 18.34], [-1.79, 5.78, 19.13], [-0.41, 1.08, 19.13], [0.41, 11.63, 19.72], [-1.94, 3.32, 20.21], [0.56, 9.17, 20.8], [1.94, 7.23, 20.8], [4.14, 6.65, 21.6], [-2.92, 4.99, 21.66], [2.92, 9.11, 22.46], [-0.41, 4.4, 22.46], [0.41, 8.31, 23.04], [2.76, 6.65, 23.54], [-4.14, 5.85, 24.12], [-2.76, 3.91, 24.12], [-0.57, 3.33, 24.9], [1.79, 8.3, 24.97], [-1.8, 5.78, 25.76], [-0.41, 1.04, 25.77], [0.41, 11.67, 26.37], [-1.92, 3.28, 26.86], [0.56, 9.17, 27.4], [1.94, 7.18, 27.56], [4.17, 6.63, 28.13], [-2.91, 4.91, 28.29], [2.91, 9.1, 29.15], [-0.53, 4.45, 29.01], [0.37, 8.31, 29.58], [-0.68, 9.13, 43.43], [-2.42, 5.3, 43.43], [-1.11, 11.57, 43.32], [2.63, 9.62, 43.24], [3.09, 7.31, 43.15], [-2.67, 7.71, 43.02], [-0.51, 6.78, 42.74], [1.89, 3.46, 42.74], [-0.37, 4.42, 42.42], [0.79, 10.62, 42.03], [-4.32, 6.3, 42.15], [1.17, 8.23, 41.94], [0.01, 2.09, 42.06], [1.54, 5.77, 41.89], [-1.4, 8.72, 41.17], [-2.03, 5.87, 41.08], [-1.27, 11.23, 40.85], [-1.99, 3.14, 40.77], [3.35, 7.13, 40.65], [1.37, 3.43, 40.36], [-0.0, 7.03, 40.16], [-3.49, 7.6, 40.15], [0.36, 9.55, 39.82], [0.73, 11.91, 39.72], [-0.46, 4.74, 39.55], [1.86, 5.64, 39.32], [-0.47, 2.31, 39.19], [1.91, 8.04, 38.87], [-1.59, 8.53, 38.72], [-2.02, 6.23, 38.62], [-1.13, 10.89, 38.37], [-2.43, 3.73, 38.4], [3.81, 6.71, 38.22], [0.98, 3.74, 37.9], [0.29, 6.54, 37.73], [-3.58, 7.88, 37.54], [0.29, 9.21, 37.35], [-3.71, 5.38, 37.18], [-0.89, 2.4, 36.85], [2.29, 5.37, 36.66], [-1.12, 4.87, 36.65], [-2.01, 9.55, 36.43], [-1.6, 7.22, 36.3], [1.91, 7.71, 36.17], [4.24, 6.78, 35.84], [1.88, 10.1, 35.73], [-0.43, 11.03, 35.43], [0.82, 3.95, 35.29], [0.26, 6.23, 35.2], [-3.47, 8.23, 35.04], [-0.09, 8.73, 34.95], [-3.18, 5.68, 34.77], [3.3, 8.59, 34.35], [2.64, 5.9, 34.33], [-1.14, 4.58, 33.98], [-2.04, 9.86, 33.76], [-1.5, 7.18, 33.64], [1.56, 9.95, 33.28], [0.15, 0.38, 33.25], [0.99, 7.38, 33.32], [0.39, 2.85, 33.13], [0.99, 5.0, 32.73], [-0.32, 11.36, 32.84], [-2.77, 5.65, 32.38], [-0.48, 8.98, 32.16], [-2.73, 8.21, 31.71], [-0.68, 1.71, 31.44], [2.78, 6.39, 32.01], [-1.28, 4.11, 31.46], [3.04, 4.31, 30.91], [-1.94, 6.38, 30.3], [1.09, 10.56, 30.71], [0.17, 12.78, 30.69], [1.7, 8.35, 31.35], [0.88, 3.52, 30.63], [0.79, 6.08, 30.5]], "largest_force_eV_per_A": 0.06}, "notes_on_the_results": {"warnings": ["Alone, the slab of RuSi has states deep in its gap, as a face that isn't fully reconstructed does. Its bare levels, the dipole and the work may therefore be far from a real surface's, and so may the line-up where the crystals hardly bond.", "The Fermi level has reached r²SCAN's own valence band, whose carriers hold it back, so the barriers are less sure. The edges are read just behind the relaxed atoms.", "The joined cell has rearranged, moving an atom of Cu in Cu₁₅Si₄ by 1.5 Å, and another search could end elsewhere."]}, "run_times": ["structure search with the learned potential PET-MAD and D3 (188 atoms): 875 s on 16 vCPUs (AMD EPYC).", "r²SCAN+rVV10 potentials and edges of a bulk crystal in our DFT code (8 atoms): 6 s on 16 vCPUs (AMD EPYC).", "HSE06 band edges of a bulk crystal in our DFT code (8 atoms): 9 s on 16 vCPUs (AMD EPYC).", "r²SCAN+rVV10 relaxation of a slab in our DFT code, 7 runs (76 to 188 atoms): 70 to 616 s each on 16 vCPUs (AMD EPYC, Intel Xeon).", "r²SCAN+rVV10 single point of a slab in our DFT code, 3 runs (188 atoms): 231 to 356 s each on 60 vCPUs (AMD EPYC, Intel Xeon).", "r²SCAN+rVV10 single point of a slab in our DFT code, 4 runs (76 to 112 atoms): 88 to 181 s each on 16 vCPUs (Intel Xeon)."]}